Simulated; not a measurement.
{"material": "R-3 ZnTiO₃(10-14) on Cc Cu₂GeS₃(010)", "family": "junctions of semiconductors and insulators", "design": {"substrate": "Cu2GeS3", "film": "ZnTiO3", "fit": 1}, "method": "One abrupt interface between two stoichiometric slabs in vacuum, at 0 K, with the film strained to the substrate. Indices are on the axes of each space group's standard setting. Each crystal was relaxed beforehand in r²SCAN+rVV10 in VASP. The learned potential PET-MAD ranked its faces and endings, and with D3 chose the arrangement, and but for magnetic metals and some other magnets set the film's thinning and inner displacements and each slab's far face, which DFT holds as they are. r²SCAN+rVV10 in our DFT code (PAW, 480 eV, dipole correction) relaxed up to 6 Å on each side of the interface, and the same atoms of each slab alone, for up to three pairs of endings. The values are those of the pair with the highest work of separation less the cost of its two cuts, which is the potential's less what the bare slabs gain in DFT. Band edges are those of the unstrained bulk crystals in HSE06, plus any spin–orbit shift from r²SCAN in VASP, lined up by the atoms' potentials in each slab's middle, and followed to the interface along any field there.", "check_against_measurements": {"summary": "The valence offsets were compared with published measurements on 103 pairs, whatever face was measured, and the conduction offsets on 40, many of them derived from measured gaps. They were 0.91 and 0.93 eV off (root mean square). Half of the valence offsets were within 0.38 eV, but 19 missed by over 1 eV, and the worst by 3.9 eV. Sorted afterwards, those with a face that is said to be made neutral by a partly filled plane, or with a warning of a field, did no better than predicting no change, and those with a gap of over 6 eV were about 1.2 eV off. The work and the dipole are unchecked. About a fifth of the library was added after this comparison: most of its magnets, ordered alloys and semimetals, every crystal of over 24 atoms, and those with Pr, Nd or a noble gas.", "properties": {"valence offset": {"bar": "missed, with a mean error in a change of 0.92 eV, against a bar of 0.35 and 1.76 for predicting no change", "least_change_taken_as_resolved": "0.95 eV"}, "conduction offset": {"bar": "missed, with a mean error in a change of 0.70 eV, against a bar of 0.35 and 1.42 for predicting no change", "least_change_taken_as_resolved": "0.95 eV"}}}, "known_limit": "Our DFT code often warns that a k-mesh, which is shifted off Γ, lacks the crystal's symmetry. For 107 bulk crystals with that warning, the HSE06 gaps were within 0.1 eV of VASP's. Its effect on the slabs is untested.", "warnings": ["Nothing tests how far the two crystals would react in time, or whether this interface could be grown. Other faces, endings or oxygen contents can give very different values."], "caution": "Some of these results are doubtful; see the notes after them.", "substrate": {"formula": "Cu2GeS3", "space_group": "Cc", "lattice_lengths_A": [6.401, 11.17, 6.419], "face": "(010)", "cells_in_the_ending": 1, "outer_planes_before_relaxing": "CuGeS₂, Cu₂S₂ at 1.9 Å", "on_the_relaxed_bare_face": "each element's outermost atom lies at a depth of 0.0 Å for S, 0.7 Å for Ge and 0.8 Å for Cu", "hse06_gap_eV": 1.23, "r2scan_rvv10_gap_without_spin_orbit_coupling_eV": 0.46, "spin_orbit_coupling_included": true, "bare_ionisation_energy_eV": 5.76, "bare_electron_affinity_eV": 4.53}, "film": {"formula": "ZnTiO3", "space_group": "R-3", "lattice_lengths_A": [5.069, 5.069, 13.822], "face": "(10-14)", "cells_in_the_ending": 1, "outer_planes_before_relaxing": "O, O₂ at 0.7 Å, ZnTi at 1.1 Å, ZnTi at 1.5 Å (the cut goes through a plane of O₂, and leaves it partly filled, with O)", "on_the_relaxed_bare_face": "each element's outermost atom lies at a depth of 0.0 Å for O, 0.9 Å for Ti and 1.1 Å for Zn", "note": "The lattice lengths are the unstrained crystal's, and the bare levels the strained film's.", "hse06_gap_eV": 4.76, "r2scan_rvv10_gap_without_spin_orbit_coupling_eV": 3.45, "spin_orbit_coupling_included": true, "bare_ionisation_energy_eV": 8.33, "bare_electron_affinity_eV": 3.57}, "fit": "2 cells of ZnTiO₃(10-14) on 2 of Cu₂GeS₃(010), with [20-2-1] along [101], in 77.7 Å² and 236 atoms; the film is strained by +3.0% and −0.1% in the plane and −0.9% along its normal", "values": {"valence_offset_eV": -3.26, "conduction_offset_eV": 0.27, "work_of_separation_J_per_m2": 0.98, "shortest_distance_across_A": 1.83, "interface_dipole_eV": -0.69, "alignment": "straddling (type I), with the lower conduction edge in Cu₂GeS₃ and the higher valence edge in Cu₂GeS₃"}, "standard_errors": {}, "definitions": {"valence_offset_eV": "The film's valence edge less the substrate's.", "conduction_offset_eV": "The film's conduction edge less the substrate's.", "work_of_separation_J_per_m2": "The energy to part the interface into two relaxed slabs, with the film still strained.", "shortest_distance_across_A": "The shortest distance between an atom of the substrate and one of the film.", "interface_dipole_eV": "How far joining raises the film's levels against the substrate's, from where a common vacuum level puts them."}, "search": ["the learned potential PET-MAD, with D3's dispersion, relaxed 32 placings, and has a work of separation of 1.05 J/m² for this one", "Cu₂GeS₃ ends, before relaxing and in one cell of its face, in CuGeS₂, Cu₂S₂ at 1.9 Å", "ZnTiO₃ ends, before relaxing and in one cell of its face, in O, O₂ at 0.7 Å, ZnTi at 1.1 Å, ZnTi at 1.5 Å (the cut goes through a plane of O₂, and leaves it partly filled, with O)"], "other_endings": [], "bonding": "shortest distance across 1.83 Å (O–Ge, the film's atom first); contacts within 1.17 times their covalent radii and 0.7 Å of both atoms' shortest: O–Ge 2.6 per nm² at 1.83–1.86 Å, O–Cu 1.3 per nm² at 2.11 Å, Zn–S 2.6 per nm² at 2.39–2.41 Å, Ti–S 2.6 per nm² at 2.55–2.60 Å", "structure": {"cell_A": [[-4.305, 6.067, 0.0], [-8.496, -6.067, 0.0], [0.0, 0.0, 53.76]], "symbols": "S S Cu Ge S Cu Cu S Ge Cu S S S S Cu Ge S Cu Cu S Ge Cu S S S S Cu Ge S Cu Cu S Ge Cu S S S S Cu Ge S Cu Cu S Ge Cu S S S S Cu Ge S Cu Cu S Ge Cu S S S S Cu Ge S Cu Cu S Ge Cu S S S S Cu Ge S Cu Cu S Ge Cu S S S S Cu Ge S Cu Cu S Ge Cu S S O O O Ti Zn Zn Ti O O O O O O Ti Zn Zn Ti O O O O O O Ti Zn Zn Ti O O O O O O Ti Zn Zn Ti O O O O O O Ti Zn Zn Ti O O O O O O Ti Zn Zn Ti O O O O O O Ti Zn Zn Ti O O O O O O Ti Zn Zn Ti O O O O O O Ti Zn Zn Ti O O O O O O Ti Zn Zn Ti O O O O O O Ti Zn Zn Ti O O O O O O Ti Zn Zn Ti O O O O O O Ti Zn Zn Ti O O O O O O Ti Zn Zn Ti O O O", "substrate_atoms": 96, "positions_from_the_learned_potential_A": [[-10.55, -0.78, 6.59], [-8.42, -3.73, 6.68], [-12.37, 0.24, 7.37], [-10.28, -2.81, 7.27], [-3.15, 2.24, 8.64], [-9.63, -0.06, 8.58], [-5.32, 2.99, 8.66], [-7.44, -0.78, 8.73], [-4.22, 5.94, 10.51], [-10.64, -3.03, 10.54], [-10.6, -0.74, 10.54], [-8.49, -3.85, 10.55], [-7.45, -0.81, 12.4], [-3.15, 2.28, 12.43], [-9.6, -0.0, 12.43], [-5.26, 2.92, 12.46], [-8.47, -3.8, 14.25], [-12.77, -0.0, 14.25], [-10.62, -3.04, 14.3], [-10.63, -0.77, 14.31], [-9.51, -0.12, 16.09], [-5.35, 3.03, 16.12], [-7.4, -0.76, 16.13], [-3.2, 2.22, 16.15], [-10.65, -0.81, 17.99], [-8.45, -3.79, 18.01], [-4.3, 6.07, 18.02], [-10.56, -3.15, 18.04], [-3.18, 2.26, 19.83], [-9.57, -0.0, 19.84], [-5.32, 3.03, 19.88], [-7.43, -0.77, 19.89], [-12.71, -0.12, 21.68], [-2.15, 3.03, 21.7], [-10.6, -0.76, 21.71], [-8.5, -3.84, 21.73], [-7.49, -0.84, 23.53], [-3.16, 2.29, 23.57], [-9.66, -0.03, 23.67], [-5.27, 2.93, 23.64], [-8.49, -3.84, 25.37], [-4.31, 6.03, 25.54], [-10.51, -2.91, 25.3], [-10.64, -0.71, 25.61], [-9.37, 0.03, 27.28], [-5.16, 3.06, 27.04], [-7.29, -0.63, 27.15], [-3.05, 2.32, 27.16], [-4.15, -0.78, 6.59], [-6.32, 2.34, 6.68], [-5.97, 0.24, 7.37], [-8.18, 3.26, 7.27], [-9.55, 2.24, 8.64], [-3.23, -0.06, 8.58], [-7.41, -3.08, 8.66], [-5.34, 5.29, 8.73], [-6.32, -0.13, 10.51], [-4.24, -3.03, 10.54], [-4.2, -0.74, 10.54], [-6.39, 2.22, 10.55], [-5.35, 5.26, 12.4], [-9.55, 2.28, 12.43], [-3.2, -0.0, 12.43], [-7.36, -3.15, 12.46], [-6.38, 2.26, 14.25], [-6.37, -0.0, 14.25], [-8.52, 3.03, 14.3], [-4.22, -0.77, 14.31], [-3.11, -0.12, 16.09], [-7.45, -3.03, 16.12], [-5.3, 5.31, 16.13], [-9.6, 2.22, 16.15], [-4.25, -0.81, 17.99], [-6.35, 2.28, 18.01], [-6.4, -0.0, 18.02], [-8.46, 2.92, 18.04], [-9.58, 2.26, 19.83], [-3.17, -0.0, 19.84], [-7.42, -3.04, 19.88], [-5.33, 5.3, 19.89], [-6.31, -0.12, 21.68], [-8.55, 3.03, 21.7], [-4.2, -0.76, 21.71], [-6.4, 2.22, 21.73], [-5.33, 5.27, 23.6], [-9.55, 2.25, 23.6], [-3.17, 0.02, 23.58], [-7.34, -3.18, 23.63], [-6.43, 2.27, 25.39], [-6.29, 0.05, 25.23], [-4.27, -3.05, 25.51], [-4.23, -0.8, 25.39], [-3.22, 0.12, 27.11], [-7.3, -2.95, 27.01], [-1.19, -0.81, 27.35], [-9.53, 2.23, 27.45], [-4.97, 2.28, 47.17], [-4.16, -0.4, 46.49], [-11.79, -1.27, 46.5], [-9.82, -2.26, 46.23], [-7.7, -5.42, 46.02], [-2.55, 0.42, 45.68], [-4.36, 3.42, 45.91], [-2.63, 2.4, 45.7], [-6.01, 4.46, 45.53], [-5.17, 1.68, 44.7], [-0.57, 0.57, 44.56], [-4.02, 3.96, 43.85], [-3.12, -0.09, 43.75], [-5.6, 4.93, 43.56], [-3.44, 1.91, 43.44], [-10.75, -1.37, 43.19], [-8.55, -4.46, 43.09], [-6.79, 3.63, 42.86], [-10.13, -3.48, 42.8], [-0.82, -0.07, 42.08], [-4.65, 1.82, 41.87], [-3.88, -0.84, 41.15], [-3.0, 4.2, 41.14], [-9.69, -2.87, 40.85], [-11.78, 0.11, 40.77], [-2.09, -0.1, 40.49], [-4.17, 2.88, 40.41], [-2.36, 1.88, 40.12], [-5.74, 3.88, 40.1], [-4.97, 1.22, 39.38], [-0.21, 0.08, 39.18], [-3.75, 3.49, 38.46], [-2.82, -0.58, 38.45], [-5.32, 4.49, 38.16], [-3.1, 1.4, 38.08], [-10.45, -1.84, 37.8], [-8.23, -4.92, 37.72], [-6.48, 3.17, 37.43], [-9.8, -3.93, 37.41], [-4.84, 5.55, 36.69], [-4.33, 1.37, 36.49], [-3.56, -1.28, 35.77], [-2.69, 3.75, 35.75], [-9.38, -3.32, 35.47], [-11.46, -0.34, 35.39], [-1.77, -0.54, 35.11], [-3.85, 2.44, 35.03], [-2.05, 1.43, 34.74], [-5.42, 3.43, 34.72], [-4.6, 0.78, 34.01], [-4.21, 5.68, 33.78], [-3.42, 3.04, 33.05], [-2.5, -1.02, 33.02], [-4.98, 4.03, 32.78], [-2.81, 0.96, 32.67], [-10.1, -2.31, 32.49], [-7.92, -5.35, 32.36], [-6.18, 2.7, 32.11], [-9.49, -4.38, 32.09], [-4.51, 5.04, 31.27], [-4.14, 0.9, 31.12], [-3.29, -1.84, 30.38], [-2.46, 3.28, 30.25], [-9.17, -3.86, 30.1], [-11.15, -0.83, 30.2], [-5.82, 4.97, 29.75], [-3.64, 1.96, 29.63], [-1.83, 0.91, 29.62], [-5.24, 2.85, 29.36], [-4.23, 0.1, 28.61], [-9.22, -0.75, 47.17], [-8.41, -3.44, 46.49], [-7.54, 1.76, 46.5], [-5.57, 0.77, 46.23], [-3.45, -2.38, 46.02], [-6.79, -2.61, 45.68], [-8.61, 0.39, 45.91], [-6.87, -0.63, 45.7], [-10.26, 1.43, 45.53], [-9.42, -1.35, 44.7], [-4.82, -2.46, 44.56], [-8.27, 0.93, 43.85], [-7.37, -3.13, 43.75], [-9.85, 1.89, 43.56], [-7.68, -1.12, 43.44], [-6.5, 1.66, 43.19], [-4.3, -1.42, 43.09], [-11.04, 0.59, 42.86], [-5.88, -0.45, 42.8], [-5.07, -3.1, 42.08], [-8.9, -1.22, 41.87], [-8.12, -3.87, 41.15], [-7.25, 1.16, 41.14], [-5.45, 0.16, 40.85], [-7.53, 3.14, 40.77], [-6.33, -3.13, 40.49], [-8.42, -0.15, 40.41], [-6.61, -1.15, 40.12], [-9.99, 0.84, 40.1], [-9.22, -1.81, 39.38], [-4.46, -2.96, 39.18], [-7.99, 0.46, 38.46], [-7.06, -3.61, 38.45], [-9.56, 1.45, 38.16], [-7.34, -1.63, 38.08], [-6.2, 1.2, 37.8], [-3.98, -1.89, 37.72], [-10.73, 0.14, 37.43], [-5.55, -0.9, 37.41], [-9.09, 2.52, 36.69], [-8.58, -1.66, 36.49], [-7.81, -4.32, 35.77], [-6.93, 0.71, 35.75], [-5.13, -0.29, 35.47], [-7.21, 2.69, 35.39], [-6.02, -3.58, 35.11], [-8.1, -0.6, 35.03], [-6.3, -1.6, 34.74], [-9.67, 0.39, 34.72], [-8.85, -2.25, 34.01], [-8.46, 2.64, 33.77], [-7.66, 0.02, 33.06], [-6.73, -4.06, 33.01], [-9.23, 0.99, 32.77], [-7.05, -2.08, 32.71], [-5.87, 0.74, 32.5], [-3.65, -2.32, 32.35], [-10.41, -0.34, 32.09], [-5.24, -1.35, 32.08], [-8.75, 1.97, 31.23], [-8.38, -2.11, 31.16], [-7.51, -4.9, 30.37], [-6.69, 0.21, 30.23], [-4.9, -0.77, 30.16], [-6.89, 2.16, 30.18], [-5.81, -4.06, 29.78], [-7.79, -1.29, 29.62], [-6.04, -2.11, 29.63], [-9.57, -0.34, 29.08], [-8.47, -2.9, 28.73]], "relaxed_positions_A": [[-10.55, -0.78, 6.59], [-8.42, -3.73, 6.68], [-12.37, 0.24, 7.37], [-10.28, -2.81, 7.27], [-3.15, 2.24, 8.64], [-9.63, -0.06, 8.58], [-5.32, 2.99, 8.66], [-7.44, -0.78, 8.73], [-4.22, 5.94, 10.51], [-10.64, -3.03, 10.54], [-10.6, -0.74, 10.54], [-8.49, -3.85, 10.55], [-7.45, -0.81, 12.4], [-3.15, 2.28, 12.43], [-9.6, -0.0, 12.43], [-5.26, 2.92, 12.46], [-8.47, -3.8, 14.25], [-12.77, -0.0, 14.25], [-10.62, -3.04, 14.3], [-10.63, -0.77, 14.31], [-9.51, -0.12, 16.09], [-5.35, 3.03, 16.12], [-7.4, -0.76, 16.13], [-3.2, 2.22, 16.15], [-10.65, -0.81, 17.99], [-8.45, -3.79, 18.01], [-4.3, 6.07, 18.02], [-10.56, -3.15, 18.04], [-3.18, 2.26, 19.83], [-9.57, -0.0, 19.84], [-5.32, 3.03, 19.88], [-7.43, -0.77, 19.89], [-12.71, -0.12, 21.68], [-2.15, 3.03, 21.7], [-10.6, -0.76, 21.71], [-8.5, -3.84, 21.73], [-7.49, -0.83, 23.54], [-3.15, 2.29, 23.58], [-9.64, -0.02, 23.66], [-5.26, 2.94, 23.61], [-8.48, -3.81, 25.4], [-4.29, 6.05, 25.53], [-10.52, -2.91, 25.32], [-10.62, -0.7, 25.63], [-9.35, 0.05, 27.29], [-5.08, 3.2, 26.79], [-7.26, -0.61, 27.18], [-3.07, 2.37, 27.22], [-4.15, -0.78, 6.59], [-6.32, 2.34, 6.68], [-5.97, 0.24, 7.37], [-8.18, 3.26, 7.27], [-9.55, 2.24, 8.64], [-3.23, -0.06, 8.58], [-7.41, -3.08, 8.66], [-5.34, 5.29, 8.73], [-6.32, -0.13, 10.51], [-4.24, -3.03, 10.54], [-4.2, -0.74, 10.54], [-6.39, 2.22, 10.55], [-5.35, 5.26, 12.4], [-9.55, 2.28, 12.43], [-3.2, -0.0, 12.43], [-7.36, -3.15, 12.46], [-6.38, 2.26, 14.25], [-6.37, -0.0, 14.25], [-8.52, 3.03, 14.3], [-4.22, -0.77, 14.31], [-3.11, -0.12, 16.09], [-7.45, -3.03, 16.12], [-5.3, 5.31, 16.13], [-9.6, 2.22, 16.15], [-4.25, -0.81, 17.99], [-6.35, 2.28, 18.01], [-6.4, -0.0, 18.02], [-8.46, 2.92, 18.04], [-9.58, 2.26, 19.83], [-3.17, -0.0, 19.84], [-7.42, -3.04, 19.88], [-5.33, 5.3, 19.89], [-6.31, -0.12, 21.68], [-8.55, 3.03, 21.7], [-4.2, -0.76, 21.71], [-6.4, 2.22, 21.73], [-5.33, 5.28, 23.61], [-9.54, 2.26, 23.6], [-3.14, 0.02, 23.57], [-7.34, -3.17, 23.62], [-6.45, 2.26, 25.34], [-6.28, 0.03, 25.24], [-4.27, -3.02, 25.49], [-4.2, -0.78, 25.41], [-3.2, 0.15, 27.13], [-7.25, -2.93, 27.03], [-1.15, -0.78, 27.4], [-9.49, 2.26, 27.47], [-4.99, 2.26, 47.2], [-4.18, -0.42, 46.51], [-11.81, -1.29, 46.52], [-9.84, -2.28, 46.25], [-7.72, -5.44, 46.04], [-2.56, 0.4, 45.71], [-4.37, 3.41, 45.93], [-2.64, 2.38, 45.72], [-6.03, 4.45, 45.56], [-5.19, 1.67, 44.73], [-0.58, 0.55, 44.59], [-4.04, 3.95, 43.88], [-3.14, -0.11, 43.78], [-5.61, 4.91, 43.58], [-3.45, 1.89, 43.46], [-10.76, -1.39, 43.22], [-8.56, -4.48, 43.11], [-6.81, 3.61, 42.88], [-10.14, -3.5, 42.82], [-0.83, -0.09, 42.1], [-4.66, 1.8, 41.9], [-3.89, -0.86, 41.18], [-3.02, 4.18, 41.16], [-9.71, -2.89, 40.88], [-11.8, 0.09, 40.79], [-2.1, -0.12, 40.51], [-4.19, 2.87, 40.43], [-2.38, 1.86, 40.15], [-5.76, 3.86, 40.13], [-4.99, 1.21, 39.41], [-0.23, 0.06, 39.21], [-3.76, 3.47, 38.49], [-2.83, -0.6, 38.47], [-5.33, 4.47, 38.18], [-3.11, 1.38, 38.1], [-10.47, -1.86, 37.82], [-8.25, -4.94, 37.74], [-6.5, 3.16, 37.46], [-9.82, -3.95, 37.44], [-4.86, 5.53, 36.72], [-4.35, 1.35, 36.52], [-3.57, -1.3, 35.8], [-2.7, 3.73, 35.78], [-9.39, -3.34, 35.49], [-11.48, -0.36, 35.41], [-1.78, -0.56, 35.13], [-3.87, 2.42, 35.05], [-2.06, 1.41, 34.77], [-5.44, 3.41, 34.75], [-4.63, 0.76, 34.05], [-4.22, 5.66, 33.82], [-3.43, 3.02, 33.09], [-2.51, -1.03, 33.06], [-5.0, 4.01, 32.8], [-2.81, 0.93, 32.68], [-10.11, -2.32, 32.49], [-7.93, -5.38, 32.38], [-6.2, 2.69, 32.16], [-9.49, -4.39, 32.13], [-4.51, 5.05, 31.32], [-4.15, 0.86, 31.16], [-3.29, -1.85, 30.41], [-2.45, 3.28, 30.32], [-9.16, -3.87, 30.12], [-11.13, -0.83, 30.2], [-5.81, 4.95, 29.76], [-3.63, 1.98, 29.67], [-1.83, 0.91, 29.67], [-5.21, 2.88, 29.49], [-4.22, 0.09, 28.64], [-9.23, -0.77, 47.2], [-8.42, -3.45, 46.51], [-7.56, 1.74, 46.52], [-5.59, 0.75, 46.25], [-3.47, -2.4, 46.04], [-6.81, -2.63, 45.71], [-8.62, 0.37, 45.93], [-6.89, -0.65, 45.72], [-10.27, 1.41, 45.56], [-9.44, -1.37, 44.73], [-4.83, -2.48, 44.59], [-8.29, 0.91, 43.88], [-7.39, -3.15, 43.78], [-9.86, 1.87, 43.58], [-7.7, -1.14, 43.46], [-6.52, 1.64, 43.22], [-4.32, -1.44, 43.11], [-11.05, 0.57, 42.88], [-5.89, -0.47, 42.82], [-5.08, -3.12, 42.1], [-8.91, -1.24, 41.9], [-8.14, -3.89, 41.18], [-7.27, 1.14, 41.16], [-5.46, 0.14, 40.88], [-7.55, 3.12, 40.79], [-6.35, -3.15, 40.51], [-8.43, -0.17, 40.43], [-6.63, -1.17, 40.15], [-10.0, 0.82, 40.13], [-9.23, -1.83, 39.41], [-4.48, -2.98, 39.21], [-8.01, 0.44, 38.49], [-7.08, -3.63, 38.47], [-9.58, 1.43, 38.18], [-7.36, -1.65, 38.1], [-6.22, 1.18, 37.82], [-4.0, -1.91, 37.74], [-10.75, 0.12, 37.46], [-5.57, -0.92, 37.44], [-9.1, 2.5, 36.72], [-8.59, -1.68, 36.52], [-7.82, -4.34, 35.8], [-6.95, 0.7, 35.78], [-5.14, -0.31, 35.49], [-7.23, 2.67, 35.41], [-6.03, -3.6, 35.13], [-8.12, -0.62, 35.05], [-6.31, -1.62, 34.77], [-9.69, 0.38, 34.75], [-8.88, -2.27, 34.05], [-8.48, 2.63, 33.8], [-7.67, -0.0, 33.11], [-6.74, -4.07, 33.06], [-9.24, 0.98, 32.79], [-7.05, -2.1, 32.72], [-5.87, 0.72, 32.49], [-3.67, -2.34, 32.37], [-10.42, -0.35, 32.12], [-5.25, -1.37, 32.12], [-8.76, 1.97, 31.28], [-8.38, -2.12, 31.19], [-7.5, -4.9, 30.4], [-6.68, 0.21, 30.29], [-4.89, -0.76, 30.17], [-6.89, 2.16, 30.19], [-5.78, -4.08, 29.77], [-7.78, -1.31, 29.63], [-6.05, -2.11, 29.66], [-9.56, -0.33, 29.09], [-8.47, -2.9, 28.75]], "largest_force_eV_per_A": 0.068}, "notes_on_the_results": {"warnings": ["ZnTiO₃'s bare levels, and so the dipole, are those of its partly filled plane, and may be far from a real surface's. So may the line-up, where the crystals hardly bond."]}, "run_times": ["structure search with the learned potential PET-MAD and D3 (236 atoms): 466 s on 16 vCPUs (AMD EPYC).", "r²SCAN+rVV10 potentials and edges of a bulk crystal in our DFT code, 2 runs (10 to 12 atoms): 10 to 20 s each on 16 vCPUs (AMD EPYC).", "HSE06 band edges of a bulk crystal in our DFT code, 2 runs (10 to 12 atoms): 10 to 51 s each on 16 vCPUs (AMD EPYC).", "r²SCAN+rVV10 relaxation of a slab in our DFT code, 3 runs (96 to 236 atoms): 93 to 746 s each on 16 vCPUs (Intel Xeon).", "r²SCAN+rVV10 single point of a slab in our DFT code, 3 runs (96 to 236 atoms): 112 to 502 s each on 16 vCPUs (Intel Xeon)."]}